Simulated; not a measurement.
{"formula": "Sr4Pd5As5", "space_group": "Cmcm", "property": "plasma frequency and Fermi velocity", "method": {"name": "r²SCAN", "program": "The DFT code and BoltzTraP2 26.3.1", "known_error": "In our tests on 28 metals, its plasma frequencies missed the measured ones by 13% in the median and were mostly too high, most of all in the magnets Fe and FeSn, at 1.7 and 2.6 times the measured."}, "notes": ["BoltzTraP2 interpolated the bands from 8901 irreducible k-points. The sums over the Fermi surface are at 300 K, without spin–orbit coupling. The plasma frequency is Drude's, unscreened. All electrons are taken to have one mean free path λ, which isn't calculated. Correlations that make electrons heavier are left out."], "structure": {"cell": {"a": 4.339, "b": 32.673, "c": 8.737}, "sites": [["Sr", "8f", 0, 0.1935, -0.0018], ["Sr", "8f", 0, 0.4216, 0.0016], ["Pd", "4a", 0, 0, 0], ["Pd", "4c", 0, 0.1195, 0.25], ["Pd", "4c", 0, 0.2677, 0.25], ["Pd", "4c", 0, 0.5, 0.25], ["Pd", "4c", 0, 0.8809, 0.25], ["As", "4c", 0, 0.0438, 0.25], ["As", "4c", 0, 0.3445, 0.25], ["As", "4c", 0, 0.654, 0.25], ["As", "4c", 0, 0.7314, 0.25], ["As", "4c", 0, 0.9566, 0.25]], "relaxed_in": "r²SCAN", "starting_structure": "a guess, made by putting other elements into another crystal's structure, and relaxing or resizing it with learned potentials"}, "values": {"plasma_frequency_eV": 3.04, "rms_fermi_velocity_1e5_m_per_s": 4.68, "resistivity_times_mean_free_path_1e-16_ohm_m2": 28.0, "lowest_plasma_frequency_eV": 2.32, "highest_plasma_frequency_eV": 4.09, "resistivity_times_mean_free_path_along_best_axis_1e-16_ohm_m2": 16.4, "resistivity_times_mean_free_path_along_worst_axis_1e-16_ohm_m2": 49.5}, "ground_state": {"method": "r²SCAN", "program": "dft", "energy_above_hull_meV_per_atom": 0, "magnetic_order": "none"}, "notes_on_the_results": {"notes": ["The plasma frequency is 4.09 eV along a, 2.36 along c and 2.32 along b, with a root mean square of 3.04. On their own k-mesh, these sums have 0.36 states per eV and atom at the Fermi level.", "The resistivity times λ is 16.4 × 10⁻¹⁶ Ω m² along a, 38.8 along c and 49.5 along b, with a harmonic mean of 28.0."]}, "run_times": {"this_property": ["r²SCAN single point with band energies, 35 runs (28 atoms, 80 k-points): from 26 s (bands at 80 k-points) to 5.6 min (bands at 320 k-points) on 16 vCPUs, summing to 1.7 h.", "BoltzTraP2, band interpolation and Boltzmann transport, 5 runs (28 atoms): from 2 s (10 bands, 40 irreducible k-points) to 9 s (11 bands, 1,269 irreducible k-points) on 4 vCPUs (Intel Xeon), summing to 21 s.", "BoltzTraP2, band interpolation and Boltzmann transport, 2 runs (28 atoms, 11 bands): 39 s (3,176 irreducible k-points) and 4.5 min (8,901 irreducible k-points) on 32 vCPUs.", "Together these used 29 vCPU-hours."]}}